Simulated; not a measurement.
{"film": "amorphous In–Ga–Sn–Zn oxide (In:Ga:Sn:Zn = 2:1:1:2)", "defect": "an oxygen vacancy", "series": "Oxygen vacancies in amorphous In–Ga–Sn–Zn oxide (In:Ga:Sn:Zn = 2:1:1:2), from site to site", "method": "Plane-wave PAW DFT in our DFT code, at the one k-point (¼, ¼, ¼) and at the film's own fixed lattice. r²SCAN found the structures, with the middle of a smooth cutoff at 330 eV in the searches and then at 540 eV. HSE06, DD-PBE0 and HISS are single points at those structures, at 510 eV. DD-PBE0 has 1/ε∞ = 0.259 of exact exchange, by the film's calculated ε∞, and HISS is a double range-separated hybrid. An even number of electrons was relaxed without spin, and then tested for a lower magnetic state in r²SCAN, but in the hybrids only at saddles with a narrow gap. \"HSE06, relaxed\" is no single point, but has each structure converged again in HSE06. At each charge DFT relaxed starting structures about the site, and for a full shell that stayed there a learned potential proposed more. The lowest form at the site was taken, which needn't be the lowest in the cell. Where hops were searched, it then settled, step by step, into any lower minimum that it reaches with its electrons kept, either over less than 0.2 eV or, if that minimum is no hop away, by a way no higher than its lowest hop. Values are for the settled form unless they say otherwise. A vacancy lies at that O site of the perfect film which is left over when all O are matched to those by the least movement, so it can move while trapped electrons stay on some of the same metals. An ionised one often settles at another site, and its main level then includes that move. Annealing, which wasn't done, would let an ionised one find lower sites and the glass close up further about it, and so raise its levels. Where no other start held two electrons, some moved metals or an O by 1 to 3 Å to make room for them, and how fast such a form arises is unknown. A hop moves an O or H by over 1.5 Å to another site, or changes what an H is bonded to. It keeps any trapped electrons at every minimum and saddle on its way, and in r²SCAN has a barrier back of at least 0.15 eV. Its barrier is r²SCAN's highest saddle over the start, with no zero-point energy or correction for images. Where it has several, those within 0.1 eV of that one were tested too, and some lower ones, as where its prefactor is large. Its rate adds the waiting time over any of them that lengthens the wait by a quarter or more in some method. An untested one may still be the slowest. A rate is along that one way, and counts no time in any minimum but the start. A hop's end may fall further. A single hop may be undone, so these aren't the activation energies of diffusion. Climbing-image nudged elastic bands (NEBs) ran towards the likeliest neighbouring minima. A saddle was sought at each hump, and any that converged was relaxed down both sides, until saddles, or NEBs with no hump, joined the two ends, or a few rounds had run. The lowest hops found are given, with each sort of end in turn. Rates are from harmonic transition-state theory with quantum modes and no thermal expansion, times Skodje and Truhlar's tunnelling factor for a parabolic barrier. A prefactor is one saddle's rate divided by exp(−barrier/kT), so it includes the zero-point energy, which the barrier leaves out. Every method's rate has r²SCAN's prefactor, in which any other mode within 15 cm⁻¹ of zero counts as 15. The modes are the whole cell's, at the lower cutoff. Structures and charges are r²SCAN's. A metal counts as bonded to O and to H within 2.65 and 2.45 Å for In, 2.35 and 2.2 Å for Ga, 2.6 and 2.35 Å for Sn and 2.5 and 2.25 Å for Zn. A bond to O is broken or made if it passes that by 0.15 Å on both sides. Coordinates are in Å from the O, the vacant site, the H or the middle of two H.", "film's_making": "The film is modelled by 6 cubic and periodic cells of 145 atoms, with no surface and no hydrogen of their own. They're fully oxidised (In at +3, Ga at +3, Sn at +4, Zn at +2), so no cation dopes them, and they have no carriers. A learned potential cooled each from a melt, at 30 K/ps from 1,900 to 700 K, at no pressure. Its cations began mixed at random, and cells so small can't show whether they would separate. 1 more of this film's cells was dropped for beginning to crystallise. r²SCAN relaxed the cells to zero pressure, though a cube keeps a shear stress, mostly of 1 to 2 GPa, and aged them: it put a vacancy (neutral, and +2) or a proton at each O, or a hydride beside each metal atom, relaxed, undid that and relaxed again, and kept forms that were over 0.04 eV lower with no O–O or metal–metal bond. A wider search can still find lower ones. A sputtered or ALD film isn't made so, and its structure may differ.", "known_errors": "A random sample of defects was repeated, across some tens of amorphous oxides of In or Sn with various other cations. At the same structures, 55 r²SCAN barriers differed in VASP by 0.04 eV (root mean square; 5% of their mean). Against the RPA at the same structures, 227 barriers differed by 14% of their mean in r²SCAN, 8% in HSE06, 7% in DD-PBE0 and 18% in HISS (root mean squares). On average r²SCAN's were 7% lower, and HISS's 7% higher. The following tests are of the same methods in amorphous In–Ga–Zn oxides, and not in this film. At 34 sites r²SCAN's search was repeated with twice the effort and another seed. Of their 50 lowest barriers, 37 stayed within 0.05 eV. The rest moved by a median of 24%, and three several-fold, mostly as the defect began in another form. At the full cutoff and with opposite finite differences, 12 hops' r²SCAN prefactors moved by 0.08 of a decade (root mean square; 20%), but the harmonic approximation itself wasn't tested. Converged again in cells eight times as large, in r²SCAN at the lower cutoff, 61 barriers moved by 0.10 eV (root mean square; 12% of their mean), and most where the defect rearranges the film widely. Nine more had saddles whose filled level lay over r²SCAN's conduction edge or within 0.3 eV of it, and at least four of those ionised. Even with their electrons kept at the defect, the nine fell by 25% on average (17% in HSE06 at those structures), and two by over 75%. ", "lab_check": "Nothing that this method gives for defects in this film has been checked against measurements. Against six measured amorphous oxides with Sn or Mg, HSE06's gaps were on average 31% too narrow, and HISS's and DD-PBE0's 12 and 15% off (root mean squares). What follows is of the same method in oxides of In, Ga and Zn alone. We found no measured barrier or rate that is known to be this defect's, so these values are unchecked. Models of films' anneals and transistors' drift that were built on like calculations have missed their tests against measurements.", "cell": {"atoms": "In20 Ga10 Sn10 Zn20 O85", "side_Å": 12.12, "film's_density_g/cm³": 6.36}, "site": "cell 5, site 130 (InZn3), an O that was chosen at random, apart from its cell's others", "charges": [{"charge": "+2", "start": {"vacant_O_site_in_the_perfect_film,_which_isn't_the_chosen_one": {"its_metals_(and_how_many_O_each_has)": "Zn at 1.90 Å (4 O), Zn at 2.00 Å (5 O), Sn at 2.03 Å (5 O), Zn at 2.37 Å (5 O)", "Bader_charge_e": -1.3, "electron's_potential_energy_over_the_mean_at_O_eV": 0.11}}, "search": "27 relaxations at neighbouring places, 90 NEBs and 80 saddles", "hops": [{"hop": "the vacancy moves", "saddles_on_the_way": 2, "at_the_highest": "a rearrangement on the way", "film's_change": {"furthest_move": "O by 1.55 Å", "move_over_0.5_Å": "4 O, 3 Zn and 1 Sn", "bonds_broken": "2 Sn–O and 4 Zn–O", "bonds_made": "2 In–O, 1 Sn–O and 3 Zn–O"}, "saddle": {"its_unstable_mode_moves_most": "O", "moving_O's_metals": "Zn at 1.99 Å (4 O), Zn at 2.04 Å (5 O), In at 2.13 Å (5 O)", "atoms_within_3.5_Å_of_the_moving_O_xyz": "O 0.00 0.00 0.00; Zn -1.46 1.31 0.32; Zn 0.59 1.20 -1.54; In 1.17 -1.72 -0.48; O -1.21 0.18 -2.49; Zn 1.42 -0.13 2.39; O 1.09 -1.95 1.77; Sn -1.80 -1.46 -1.66; O -0.64 2.64 -1.06; O -0.56 -2.75 -0.80; O 2.32 2.14 -0.80; Zn -0.77 -2.16 2.32; O 2.86 0.80 1.46; Zn 1.83 2.53 1.12; O 3.00 -0.99 -1.17; O -1.69 2.10 2.02", "imaginary_wavenumber_cm⁻¹": 108}, "end": {"metals_about_the_emptied_site": "InZn4"}, "end_over_the_start_eV": {"r²SCAN": 0.01, "HSE06": 0.0, "DD-PBE0": 0.0, "HISS": 0.02, "HSE06, relaxed": 0.0}, "barrier_eV": {"r²SCAN": 0.44, "HSE06": 0.39, "DD-PBE0": 0.39, "HISS": 0.4, "HSE06, relaxed": 0.38}, "barrier's_range_across_methods": {"eV": 0.06, "percent_of_their_mean": 16}, "zero-point_change_eV": 0.0, "rates": {"100 °C": {"prefactor_THz": 7.7, "log10_of_the_rate_per_second": {"r²SCAN": 7.0, "HSE06": 7.7, "DD-PBE0": 7.6, "HISS": 7.5, "HSE06, relaxed": 7.8}, "range_in_decades": 0.9}, "250 °C": {"prefactor_THz": 8.1, "log10_of_the_rate_per_second": {"r²SCAN": 8.7, "HSE06": 9.2, "DD-PBE0": 9.2, "HISS": 9.0, "HSE06, relaxed": 9.3}, "range_in_decades": 0.6}, "400 °C": {"prefactor_THz": 8.3, "log10_of_the_rate_per_second": {"r²SCAN": 9.6, "HSE06": 10.0, "DD-PBE0": 10.0, "HISS": 9.9, "HSE06, relaxed": 10.1}, "range_in_decades": 0.5}}}, {"hop": "the vacancy moves", "saddles_on_the_way": 2, "at_the_highest": "a rearrangement on the way", "film's_change": {"furthest_move": "O by 1.82 Å", "move_over_0.5_Å": "15 O, 7 Zn, 1 Sn, 2 In and 1 Ga", "bonds_broken": "5 In–O, 2 Ga–O, 2 Sn–O and 7 Zn–O", "bonds_made": "5 In–O and 7 Zn–O"}, "saddle": {"its_unstable_mode_moves_most": "O", "moving_O's_metals": "Zn at 1.96 Å (4 O), Sn at 1.97 Å (5 O), Zn at 1.98 Å (5 O)", "atoms_within_3.5_Å_of_the_moving_O_xyz": "O 0.00 0.00 0.00; Zn 0.65 -0.40 1.80; Sn 0.86 0.16 -1.76; Zn -1.78 0.76 0.43; O -1.50 -0.76 1.87; O 2.35 -1.13 -1.05; O -0.97 0.71 -2.57; O -0.20 2.88 -0.41; In -1.47 -1.96 -1.58; O 1.05 -2.36 1.83; O -2.97 -1.11 -0.43; Zn 1.57 2.79 0.40; O 0.38 -2.98 -1.17; Zn -0.98 -2.68 1.70; Zn 1.95 -2.72 0.18; O 1.80 1.74 -2.42", "imaginary_wavenumber_cm⁻¹": 68}, "end": {"metals_about_the_emptied_site": "In2SnZn"}, "end_over_the_start_eV": {"r²SCAN": 0.19, "HSE06": 0.17, "DD-PBE0": 0.18, "HISS": 0.3, "HSE06, relaxed": 0.16}, "barrier_eV": {"r²SCAN": 0.95, "HSE06": 0.95, "DD-PBE0": 0.96, "HISS": 1.06, "HSE06, relaxed": 0.94}, "barrier's_range_across_methods": {"eV": 0.12, "percent_of_their_mean": 13}, "zero-point_change_eV": -0.02, "rates": {"100 °C": {"prefactor_THz": 35.0, "log10_of_the_rate_per_second": {"r²SCAN": 0.7, "HSE06": 0.7, "DD-PBE0": 0.6, "HISS": -0.8, "HSE06, relaxed": 0.8}, "range_in_decades": 1.6}, "250 °C": {"prefactor_THz": 34.0, "log10_of_the_rate_per_second": {"r²SCAN": 4.4, "HSE06": 4.4, "DD-PBE0": 4.3, "HISS": 3.3, "HSE06, relaxed": 4.5}, "range_in_decades": 1.2}, "400 °C": {"prefactor_THz": 34.0, "log10_of_the_rate_per_second": {"r²SCAN": 6.4, "HSE06": 6.4, "DD-PBE0": 6.4, "HISS": 5.6, "HSE06, relaxed": 6.5}, "range_in_decades": 0.9}}}, {"hop": "the vacancy moves", "saddles_on_the_way": 1, "film's_change": {"furthest_move": "O by 2.04 Å", "move_over_0.5_Å": "10 O, 1 Zn and 2 In", "bonds_broken": "4 In–O, 2 Sn–O and 4 Zn–O", "bonds_made": "3 In–O, 1 Sn–O and 6 Zn–O"}, "saddle": {"its_unstable_mode_moves_most": "O", "moving_O's_metals": "Zn at 1.93 Å (4 O), Zn at 2.05 Å (4 O), Sn at 2.08 Å (5 O)", "atoms_within_3.5_Å_of_the_moving_O_xyz": "O 0.00 0.00 0.00; Zn 1.42 1.15 0.62; Zn -1.89 -0.78 0.14; Sn 0.67 -1.36 -1.43; O -1.26 -1.66 -1.59; O 1.62 0.14 -2.27; In 0.17 1.87 -2.17; Zn 0.20 -1.99 2.21; O -1.48 -2.41 1.28; O 0.85 2.07 2.17; O 1.97 -2.51 -0.46; O 3.18 0.35 0.52; O 1.93 2.54 -0.92; O -3.25 0.37 -0.60; O -1.10 0.50 -3.26", "imaginary_wavenumber_cm⁻¹": 124}, "end": {"metals_about_the_emptied_site": "In2Zn2"}, "end_over_the_start_eV": {"r²SCAN": 1.11, "HSE06": 1.16, "DD-PBE0": 1.18, "HISS": 1.42, "HSE06, relaxed": 1.16}, "barrier_eV": {"r²SCAN": 1.55, "HSE06": 1.6, "DD-PBE0": 1.62, "HISS": 1.84, "HSE06, relaxed": 1.59}, "barrier's_range_across_methods": {"eV": 0.3, "percent_of_their_mean": 18}, "zero-point_change_eV": -0.01, "rates": {"100 °C": {"prefactor_THz": 17.0, "log10_of_the_rate_per_second": {"r²SCAN": -7.7, "HSE06": -8.3, "DD-PBE0": -8.6, "HISS": -11.7, "HSE06, relaxed": -8.3}, "range_in_decades": 4.0}, "250 °C": {"prefactor_THz": 16.0, "log10_of_the_rate_per_second": {"r²SCAN": -1.7, "HSE06": -2.2, "DD-PBE0": -2.4, "HISS": -4.6, "HSE06, relaxed": -2.1}, "range_in_decades": 2.9}, "400 °C": {"prefactor_THz": 15.0, "log10_of_the_rate_per_second": {"r²SCAN": 1.6, "HSE06": 1.2, "DD-PBE0": 1.1, "HISS": -0.6, "HSE06, relaxed": 1.3}, "range_in_decades": 2.2}}}]}, {"charge": "0", "start": {"vacant_O_site_in_the_perfect_film": {"its_metals_(and_how_many_O_each_has)": "Zn at 1.91 Å (4 O), Zn at 1.95 Å (4 O), Zn at 2.03 Å (5 O), In at 2.30 Å (6 O)", "Bader_charge_e": -1.28, "electron's_potential_energy_over_the_mean_at_O_eV": -0.26}, "trapped_electrons": {"of_the_highest_filled_level": "Zn with 3 O has 20% (and gains 0.58 e), Zn with 3 O has 14% (and gains 0.34 e), Zn with 3 O has 11% (and gains 0.23 e)", "closest_of_those_metals": "Zn–Zn at 2.62 Å, against 3.35 in the perfect film"}}, "search": "14 relaxations at neighbouring places, 17 NEBs and 17 saddles", "ionising": "It can give electrons to the conduction band. In r²SCAN the lowest such way found has its top 0.51 eV over the start. That is only an upper bound, and has no rate, since the band lies well over its true edge at this k-point. That way is lower than any hop that was found at this charge, so in r²SCAN it would probably ionise first.", "hops": [{"hop": "the vacancy moves", "saddles_on_the_way": 1, "film's_change": {"furthest_move": "O by 1.98 Å", "move_over_0.5_Å": "4 O and 2 Zn", "bonds_broken": "2 Sn–O", "bonds_made": "1 In–O and 6 Zn–O"}, "saddle": {"its_unstable_mode_moves_most": "O", "moving_O's_metals": "Zn at 1.91 Å (4 O), In at 2.04 Å (6 O), Zn at 2.29 Å (3 O)", "atoms_within_3.5_Å_of_the_moving_O_xyz": "O 0.00 0.00 0.00; Zn 1.66 0.87 0.35; In -1.65 -1.17 0.29; Zn 1.14 -1.70 -1.02; Sn -2.05 1.82 -0.05; Zn 1.18 -1.83 1.78; O 1.49 2.14 -1.16; O -2.55 0.32 -1.42; O 0.95 -0.96 -2.76; O 1.28 2.16 1.80; O -0.86 -2.22 2.02; O -1.44 -2.20 -1.75; Zn 1.45 0.96 -2.66; O -2.98 0.24 1.20", "imaginary_wavenumber_cm⁻¹": 307}, "end": {"trapped_electrons": {"of_the_highest_filled_level": "Sn with 4 O has 31% (and gains 0.98 e)"}, "metals_about_the_emptied_site": "InSnZn"}, "end_over_the_start_eV": {"r²SCAN": -0.95, "HSE06": -1.0, "DD-PBE0": -1.0, "HISS": -1.09, "HSE06, relaxed": -0.99}, "barrier_eV": {"r²SCAN": 1.36, "HSE06": 1.54, "DD-PBE0": 1.62, "HISS": 1.93, "HSE06, relaxed": 1.55}, "barrier's_range_across_methods": {"eV": 0.58, "percent_of_their_mean": 36}, "zero-point_change_eV": -0.03, "rates": {"100 °C": {"prefactor_THz": 66.0, "log10_of_the_rate_per_second": {"DD-PBE0": -8.1}}, "250 °C": {"prefactor_THz": 61.0, "log10_of_the_rate_per_second": {"DD-PBE0": -1.8}}, "400 °C": {"prefactor_THz": 59.0, "log10_of_the_rate_per_second": {"DD-PBE0": 1.6}}}, "notes": ["At the saddle, in r²SCAN, HSE06, HISS and relaxed HSE06, the highest filled level lies over the conduction edge or within 0.3 eV of it, so in a larger cell the band may take its electrons."]}], "notes": ["The search went on past any minimum in which its electrons stayed on the same two metals, or in the same lone pair of a Sn, Sb or Ge, and counted that as its own site."]}], "note_on_the_runs": "A run of rough relaxations has up to four, with the time of all and the steps of the longest.", "run_times": ["rough r²SCAN relaxations of a search, in our DFT code, 14 runs (144 atoms): 116 to 1,468 s each on 4 vCPUs (AMD EPYC, Intel Xeon).", "rough r²SCAN bands, with their saddles and descents, in our DFT code, 107 runs (144 atoms): 132 to 5,828 s each on 4 vCPUs (AMD EPYC, AMD EPYC 9755, Intel Xeon).", "r²SCAN saddle search and single point, in our DFT code, 5 runs (144 atoms): 179 to 354 s each on 8 vCPUs (AMD EPYC, AMD EPYC 9755).", "single points in HSE06, DD-PBE0, HISS, with the search for lower states, in our DFT code, 8 runs (144 atoms): 39 to 122 s each on one H100.", "HSE06 saddle search and single point, in our DFT code, 4 runs (144 atoms): 27 to 35 s each on one H100.", "r²SCAN relaxation and single point, in our DFT code, 4 runs (144 atoms): 118 to 183 s each on 8 vCPUs (AMD EPYC, AMD EPYC 9755).", "HSE06 relaxation and single point, in our DFT code, 4 runs (144 atoms): 20 to 34 s each on one H100.", "the whole cell's rough r²SCAN force constants, by finite differences, in our DFT code, 6 runs (144 atoms): 118 to 143 s each on one H100."]}